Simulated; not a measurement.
{"reaction": "CuCp + HCl → CuHCpCl", "what": "Oxidative addition in the gas: the metal inserts into the Cl–H bond of HCl.", "abbreviations": {"Cp": "cyclopentadienyl, C5H5"}, "about": "One reaction of two uncharged molecules in the gas. The first is a precursor for atomic layer or chemical vapour deposition, a fragment of one or the product of its earlier exchanges, and the other a co-reactant, etchant, by-product or radical that it may meet. Such reactions run where doses overlap, and are only analogues of those on a surface. The reaction was listed by rule, so the same pair may react faster in another way, and its molecules may never have been made. Each is taken as a monomer, though some, such as BH3 and many of Al's, dimerise. Formulas show which atoms are joined, and no multiple bonds.", "method": {"program": "PySCF 2.15.1, in Gaussian basis sets with density fitting. Elements beyond Kr have scalar-relativistic core potentials, and lighter ones no relativity.", "search": "The learned potential OrbMol-v2 searched each molecule's shapes, conformers and spins. It sought the path from random guesses with the bonds half made, and by drawing the free molecules together, and followed each saddle down on both sides. Isomers of one complex are taken to interconvert freely.", "structures": "The lowest few forms of each molecule and the lowest path's saddles were relaxed in ωB97X-D3(BJ), in def2-TZVP with def2-SVP on C and H. So were that path's intermediates, and the reactants' complex and the deepest one where the potential binds them by over 34 kJ/mol, in one whole spin. That functional also gave the harmonic vibrations (by finite differences), the dipoles, the Mayer bond orders and the Hirshfeld charges, whose free atoms are spherical, spin-restricted Hartree–Fock ones.", "energies": "Single points on those structures in def2-TZVPD, with no counterpoise correction. ωB97M-V is the main method, and each molecule has the spin that is lowest in it. Open shells are unrestricted, and so is a singlet saddle, pair's complex or molecule with a partly filled d shell, where ωB97X-D3(BJ) finds that lower. Those states were tested for stability only in that functional, from which the others start. The d⁰ molecules of Cr, Ru and Os were tested too, unless a doubt says otherwise, but are taken as open shells only where all four functionals prefer that by 8 kJ/mol or more, since exact exchange favours it. Other singlet molecules are restricted and untested. r²SCAN has no exact exchange, and usually puts barriers too low. Spin–orbit coupling is left out, but for the levels of free O, OH and halogen atoms, which are from separate first-order PBE0 runs in our DFT code.", "CCSD(T)": "On restricted Hartree–Fock orbitals with a frozen core, in def2-TZVPP, plus MP2's change on going to def2-QZVPP. It isn't extrapolated to a complete basis. Transition metals' outer s and p shells, and the d shells of Ga to Br and In to I, are correlated in these valence bases with no counterpoise correction, which overbinds their saddles and complexes (by up to 26 kJ/mol, or 39%, in a few tests in MP2).", "thermal_terms": "Ideal gases at 1 bar, of rigid rotors with unscaled harmonic vibrations, each in one conformer. The entropy of modes under about 100 cm⁻¹ is damped by Grimme's formula. All the methods share these terms.", "rates": "Transition-state theory from the free reactants over each saddle, with Eckart's tunnelling. That is in series with their meeting, as hard spheres 5 Å across, and with the products' parting, by detailed balance with such a meeting (or for a single product, with its falling apart at kT/h). They're forward rates, in the limit of high pressure, with any complex in a steady state. An error of 10 kJ/mol changes one eightfold at 300 °C. The shared entropies' error can be tenfold too, and isn't in the spread."}, "known_errors": ["Against measurements on small molecules, ωB97M-V missed three of our five marks. Its reaction enthalpies are off by 7 kJ/mol on average (8%) in 27 cases with no transition metal, which passed, and by 20 (24%) in 14 with one, which missed. Its 16 rates of abstraction are off threefold on average, which passed. Its 12 other rates are off twentyfold, and their changes between like cases by 106%, which missed. The worst are its only two of transition metals: Ti(NMe2)4 with NH3 is ten million times too slow, for no known reason, and Fe(CO)4 with H2, which changes spin, 20,000 times too fast. Its 20 activation energies are off by 7 kJ/mol (42%), which missed. In that order CCSD(T), which lacks that Ti case, is off by 6%, 16%, elevenfold, eightfold and 21%. Four more cases have no calculated rate. Nearly all the rates are of silanes and germanes, and none is of Mo, W, Ru, Rh or Ir, nor of an exchange between centres, a silylation, an addition to an oxo or a transfer of O.", "In 47 random cases with a rate, most of them small, a separate search from other random starts gave one over ten times higher in 1 (2%), by 300,000 times, and over ten times lower in 2.", "DFT refines only the potential's lowest saddle for a stage, unless that fails. "], "caution": "Some of these results are doubtful; see the notes after them.", "molecules": {"CuCp": {"spin": "singlet", "charges_e": ["Cu +0.42"], "dipole_D": 2.8, "symmetry_number": 5}, "HCl": {"spin": "singlet", "reacting_bonds": ["Cl–H 1.28 Å, order 0.99"], "charges_e": ["Cl -0.13"], "dipole_D": 1.26, "symmetry_number": 1}, "CuHCpCl": {"spin": "triplet", "reacting_bonds": ["Cu–Cl 2.14 Å, order 0.89", "Cu–H 1.52 Å, order 0.80"], "charges_e": ["Cu +0.42"], "dipole_D": 5.15, "symmetry_number": 1}}, "the_parted_bond_in_the_product": "Cl–H 3.52 Å, order 0.04", "reaction_enthalpy_at_298_K_kJ_mol": {"ωB97M-V": 92.2, "PW6B95-D3(BJ)": 83.9, "PBE0-D3(BJ)": 62.2, "r²SCAN-D4": 3.1, "CCSD(T)": 108.3, "range": "105.2 kJ/mol, 150% of their mean size", "signs": "agree"}, "of_which_zero_point_kJ_mol": -1.9, "reaction_entropy_at_298_K_J_mol_K": -91.0, "ωB97M-V_reaction_free_energy_at_1_bar_kJ_mol": {"100 °C": 127.0, "200 °C": 137.2, "300 °C": 147.3, "400 °C": 157.4}, "paths": [{"whole_spin": "singlet", "tries": 240, "path": "The lowest found, which DFT didn't confirm whole, so it has no rate. A lower one may exist.", "stages": [{"no_saddle_in_DFT": "The potential has one between the reactants' complex and the product. DFT converged one from it, but its descents didn't reach those minima.", "electronic_energy_of_the_potentials_saddle_over_the_free_reactants_kJ_mol": {"ωB97M-V": -13.2, "PW6B95-D3(BJ)": -28.8, "PBE0-D3(BJ)": -39.6, "r²SCAN-D4": -98.8, "range": "85.6 kJ/mol, 190% of their mean size", "signs": "agree"}}], "lowest_complexes_found": [{"what": "the reactants' complex", "enthalpy_over_the_free_reactants_at_298_K_kJ_mol": {"ωB97M-V": -62.6, "PW6B95-D3(BJ)": -63.5, "PBE0-D3(BJ)": -69.1, "r²SCAN-D4": -87.1, "range": "24.5 kJ/mol, 35% of their mean size", "signs": "agree"}, "entropy_at_298_K_J_mol_K": -97.4, "parting": ["Cl–H 1.29 Å, order 0.95"], "forming": ["Cu–Cl 2.24 Å, order 0.45", "Cu–H 2.79 Å, order 0.00"], "charge_on_the_first_reactants_atoms_e": -0.16}]}, {"whole_spin": "triplet", "tries": 264, "path": "The lowest found. A lower one may exist.", "stages": [{"saddle_between": "the reactants' complex and the product, by descents in DFT", "imaginary_mode_cm-1": "162i", "enthalpy_over_the_free_reactants_at_298_K_kJ_mol": {"ωB97M-V": 156.1, "PW6B95-D3(BJ)": 138.2, "PBE0-D3(BJ)": 120.0, "r²SCAN-D4": 73.7, "CCSD(T)": 167.6, "range": "93.9 kJ/mol, 72% of their mean size", "signs": "agree"}, "of_which_zero_point_kJ_mol": -8.9, "entropy_at_298_K_J_mol_K": -102.2, "parting": ["Cl–H 1.49 Å, order 0.54"], "forming": ["Cu–Cl 2.88 Å, order 0.28", "Cu–H 1.75 Å, order 0.42"], "charge_on_the_first_reactants_atoms_e": 0.29, "spin_on_them": 1.51, "structure_Å": "Cu 0.00 0.00 0.00; C 1.62 -1.38 -0.75; H 2.15 -2.04 -0.07; C 2.01 0.00 -1.05; H 2.87 0.52 -0.61; C 1.08 0.53 -1.95; H 1.08 1.54 -2.36; C 0.09 -0.48 -2.19; H -0.78 -0.37 -2.83; C 0.47 -1.67 -1.48; H -0.08 -2.62 -1.48; Cl 1.13 0.21 2.64; H -0.03 0.36 1.71"}]}], "rates": {"whole_spin": "triplet", "caution": "The singlet path has no rate, and may lie lower, so the real rate may be far higher than the one given.", "°C": [100, 200, 300, 400], "log10_rate_constant_cm3_per_molecule_and_s": {"ωB97M-V": [-33.7, -29.0, -25.9, -23.7], "PW6B95-D3(BJ)": [-31.2, -27.0, -24.3, -22.3], "PBE0-D3(BJ)": [-28.6, -25.0, -22.6, -20.9], "r²SCAN-D4": [-22.2, -19.9, -18.4, -17.3], "CCSD(T)": [-35.3, -30.3, -27.0, -24.6], "range": [13.1, 10.4, 8.6, 7.3]}, "ωB97M-V_log10_chance_per_collision": [-24.3, -19.7, -16.6, -14.5], "ωB97M-V_limited_at_300_°C_by": "a saddle", "ωB97M-V_tunnelling_factor_at_the_highest_saddle": [1.0, 1.0, 1.0, 1.0]}, "doubts": ["A single product has to lose its energy in collisions, so at a reactor's low pressure the rate can be far lower, or the product may fall apart in another way.", "The singlet path has no rate, and may lie lower, so the real rate may be far higher than the one given.", "Some of these results are doubtful; see the notes after them."], "notes_on_the_results": {"caution": ["No singlet minimum was found for CuHCpCl. In ωB97X-D3(BJ) every such start rearranged, the best to a form at least 296 kJ/mol lower, in which a new C–H bond has formed and a ligand has left the Cu. So the values below are for a high-lying triplet, and not for what the pair would really form."], "doubts": ["CCSD(T) is unsure for CuHCpCl, whose T1 diagnostic is 0.056.", "In ωB97X-D3(BJ) CuHCpCl has a singlet form at least 296 kJ/mol lower, in which a new C–H bond has formed and a ligand has left the Cu, so it may not last.", "CCSD(T) is unsure for the triplet saddle, whose T1 diagnostic is 0.060.", "The rate is the triplet path's, which the reactants in their lowest spins can reach only by a change of spin. That crossing wasn't calculated, and can make it far slower.", "The product's values are for its lowest isomer, whose new ligands are 148° apart. The path may end in a higher isomer that has them side by side, and no way between the two was sought."]}, "run_times": ["search over shapes, conformers and spins, with the learned potential OrbMol-v2, 3 runs (2 to 13 atoms): 10 to 55 s each on 4 vCPUs (AMD EPYC).", "ωB97X-D3(BJ) relaxations and vibrations, and single points in four functionals, in PySCF, 2 runs (11 to 13 atoms): 240 to 1,463 s each on 8 vCPUs (AMD EPYC).", "ωB97X-D3(BJ) relaxations and vibrations, and single points in four functionals, in PySCF (2 atoms): 8 s on 4 vCPUs (AMD EPYC).", "search for a reaction's path, with the learned potential OrbMol-v2, 4 runs (13 atoms): 320 to 613 s each on 16 vCPUs (AMD EPYC, Intel Xeon).", "ωB97X-D3(BJ) saddle search and vibrations, and single points in four functionals, in PySCF, 2 runs (13 atoms): 2,193 to 2,892 s each on 8 vCPUs (AMD EPYC).", "ωB97X-D3(BJ) relaxation of a complex, its vibrations, and single points in four functionals, in PySCF (13 atoms): 533 s on 8 vCPUs (AMD EPYC).", "CCSD(T) in a triple-zeta basis, and MP2 in that and a quadruple-zeta one, in PySCF, 2 runs (13 atoms): 9,096 to 18,246 s each on 32 vCPUs (AMD EPYC).", "CCSD(T) in a triple-zeta basis, and MP2 in that and a quadruple-zeta one, in PySCF (11 atoms): 1,173 s on 16 vCPUs (AMD EPYC).", "CCSD(T) in a triple-zeta basis, and MP2 in that and a quadruple-zeta one, in PySCF (2 atoms): 4 s on 4 vCPUs (AMD EPYC)."]}